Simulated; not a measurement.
{"material": "P6₃mc GaN(11-20) on P-4m2 Si₃Ge(112) [diamond structure (110)]", "family": "junctions of semiconductors and insulators", "design": {"substrate": "Si3Ge", "film": "GaN", "fit": 1}, "method": "One abrupt interface between two stoichiometric slabs in vacuum, at 0 K, with the film strained to the substrate. Indices are on the axes of each space group's standard setting. Each crystal was relaxed beforehand in r²SCAN+rVV10 in VASP. The learned potential PET-MAD ranked its faces and endings, and with D3 chose the arrangement, and but for magnetic metals and some other magnets set the film's thinning and inner displacements and each slab's far face, which DFT holds as they are. r²SCAN+rVV10 in our DFT code (PAW, 480 eV, dipole correction) relaxed up to 6 Å on each side of the interface, and the same atoms of each slab alone, for up to three pairs of endings. The values are those of the pair with the highest work of separation less the cost of its two cuts, which is the potential's less what the bare slabs gain in DFT. Band edges are those of the unstrained bulk crystals in HSE06, plus any spin–orbit shift from r²SCAN in VASP, lined up by the atoms' potentials in each slab's middle, and followed to the interface along any field there.", "check_against_measurements": {"summary": "The valence offsets were compared with published measurements on 103 pairs, whatever face was measured, and the conduction offsets on 40, many of them derived from measured gaps. They were 0.91 and 0.93 eV off (root mean square). Half of the valence offsets were within 0.38 eV, but 19 missed by over 1 eV, and the worst by 3.9 eV. Sorted afterwards, those with a face that is said to be made neutral by a partly filled plane, or with a warning of a field, did no better than predicting no change, and those with a gap of over 6 eV were about 1.2 eV off. The work and the dipole are unchecked. About a fifth of the library was added after this comparison: most of its magnets, ordered alloys and semimetals, every crystal of over 24 atoms, and those with Pr, Nd or a noble gas.", "properties": {"valence offset": {"bar": "missed, with a mean error in a change of 0.92 eV, against a bar of 0.35 and 1.76 for predicting no change", "least_change_taken_as_resolved": "0.95 eV"}, "conduction offset": {"bar": "missed, with a mean error in a change of 0.70 eV, against a bar of 0.35 and 1.42 for predicting no change", "least_change_taken_as_resolved": "0.95 eV"}}}, "warnings": ["Si₃Ge is a small ordered cell, which stands for a crystal whose mixed atoms are usually disordered. Its gap and band edges may differ from a random one's by a few tenths of an eV.", "Nothing tests how far the two crystals would react in time, or whether this interface could be grown. Other faces, endings or oxygen contents can give very different values."], "caution": "Some of these results are doubtful; see the notes after them.", "substrate": {"formula": "Si3Ge", "space_group": "P-4m2", "lattice_lengths_A": [3.868, 3.868, 5.496], "face": "(112)", "cells_in_the_ending": 1, "outer_planes_before_relaxing": "Si₃Ge, Si₃Ge at 2.0 Å", "on_the_relaxed_bare_face": "each element's outermost atom lies at a depth of 0.0 Å for Ge and 0.3 Å for Si", "hse06_gap_eV": 0.82, "r2scan_rvv10_gap_without_spin_orbit_coupling_eV": 0.47, "spin_orbit_coupling_included": true, "bare_ionisation_energy_eV": 5.23, "bare_electron_affinity_eV": 4.4}, "film": {"formula": "GaN", "space_group": "P6_3mc", "lattice_lengths_A": [3.182, 3.182, 5.183], "face": "(11-20)", "cells_in_the_ending": 1, "outer_planes_before_relaxing": "Ga₂N₂, Ga₂N₂ at 1.6 Å", "on_the_relaxed_bare_face": "each element's outermost atom lies at a depth of 0.0 Å for N and 0.2 Å for Ga", "note": "The lattice lengths are the unstrained crystal's, and the bare levels the strained film's.", "hse06_gap_eV": 3.2, "r2scan_rvv10_gap_without_spin_orbit_coupling_eV": 2.32, "spin_orbit_coupling_included": true, "bare_ionisation_energy_eV": 6.61, "bare_electron_affinity_eV": 3.41}, "fit": "3 cells of GaN(11-20) on 2 of Si₃Ge(112), with [1-100] along [1-10], in 84.8 Å² and 248 atoms; the film is strained by −0.2% and −0.8% in the plane and +0.5% along its normal", "values": {"valence_offset_eV": -1.88, "conduction_offset_eV": 0.5, "work_of_separation_J_per_m2": 2.41, "shortest_distance_across_A": 1.78, "interface_dipole_eV": -0.49, "alignment": "straddling (type I), with the lower conduction edge in Si₃Ge and the higher valence edge in Si₃Ge"}, "standard_errors": {}, "definitions": {"valence_offset_eV": "The film's valence edge less the substrate's.", "conduction_offset_eV": "The film's conduction edge less the substrate's.", "work_of_separation_J_per_m2": "The energy to part the interface into two relaxed slabs, with the film still strained.", "shortest_distance_across_A": "The shortest distance between an atom of the substrate and one of the film.", "interface_dipole_eV": "How far joining raises the film's levels against the substrate's, from where a common vacuum level puts them."}, "search": ["the learned potential PET-MAD, with D3's dispersion, relaxed 32 placings, and has a work of separation of 2.40 J/m² for this one", "Si₃Ge ends, before relaxing and in one cell of its face, in Si₃Ge, Si₃Ge at 2.0 Å", "GaN ends, before relaxing and in one cell of its face, in Ga₂N₂, Ga₂N₂ at 1.6 Å", "Si₃Ge's indices are on its ordered cell's axes, and its (112) is the (110) face of its parent diamond structure", "the far face of Si₃Ge, away from the interface, is capped with hydrogen, which the count of atoms includes"], "other_endings": [], "bonding": "shortest distance across 1.78 Å (N–Si, the film's atom first); contacts within 1.17 times their covalent radii and 0.7 Å of both atoms' shortest: N–Si 4.7 per nm² at 1.78–1.84 Å, N–Ge 1.2 per nm² at 2.00 Å, Ga–Si 3.5 per nm² at 2.31–2.43 Å, Ga–Ge 2.4 per nm² at 2.36–2.44 Å", "structure": {"cell_A": [[5.47, 0.0, 0.0], [0.0, 15.509, 0.0], [0.0, 0.0, 56.0]], "symbols": "Si Ge Si Si Si Ge Si Si Si Ge Si Si Si Ge Si Si Si Ge Si Si Si Ge Si Si Si Ge Si Si Si Ge Si Si Si Ge Si Si Si Ge Si Si Si Ge Si Si Si Ge Si Si H H H H Si Ge Si Si Si Ge Si Si Si Ge Si Si Si Ge Si Si Si Ge Si Si Si Ge Si Si Si Ge Si Si Si Ge Si Si Si Ge Si Si Si Ge Si Si Si Ge Si Si Si Ge Si Si H H H H Ga Ga N N Ga Ga N N Ga Ga N N Ga Ga N N Ga Ga N N Ga Ga N N Ga Ga N N Ga Ga N N Ga Ga N N Ga Ga N N Ga Ga N N Ga Ga N N Ga Ga N N Ga Ga N N Ga Ga N N Ga Ga N N Ga Ga N N Ga Ga N N Ga Ga N N Ga Ga N N Ga Ga N N Ga Ga N N Ga Ga N N Ga Ga N N Ga Ga N N Ga Ga N N Ga Ga N N Ga Ga N N Ga Ga N N Ga Ga N N Ga Ga N N Ga Ga N N Ga Ga N N Ga Ga N N Ga Ga N N Ga Ga N N", "substrate_atoms": 104, "positions_from_the_learned_potential_A": [[1.41, 3.8, 8.33], [2.72, 5.78, 8.34], [2.72, 1.87, 8.36], [1.35, 7.72, 8.36], [4.11, 1.85, 10.25], [0.01, 3.82, 10.25], [5.47, 7.69, 10.27], [4.1, 5.77, 10.28], [1.37, 7.66, 12.18], [2.73, 1.87, 12.2], [2.74, 5.75, 12.2], [1.37, 3.84, 12.22], [4.1, 5.72, 14.11], [0.0, 7.68, 14.13], [0.0, 3.8, 14.13], [4.1, 1.89, 14.15], [1.37, 3.79, 16.05], [2.74, 5.75, 16.07], [2.74, 1.88, 16.07], [1.37, 7.71, 16.09], [4.1, 1.86, 17.99], [0.0, 3.82, 18.01], [0.0, 7.7, 18.01], [4.1, 5.78, 18.03], [1.37, 7.69, 19.93], [2.74, 1.89, 19.95], [2.74, 5.77, 19.95], [1.37, 3.85, 19.97], [4.1, 5.76, 21.87], [0.0, 7.72, 21.89], [0.0, 3.84, 21.89], [4.1, 1.92, 21.91], [1.37, 3.83, 23.81], [2.74, 5.79, 23.83], [2.74, 1.91, 23.83], [1.37, 7.75, 23.85], [4.12, 1.88, 25.67], [5.43, 3.86, 25.69], [0.02, 7.75, 25.82], [4.11, 5.84, 25.83], [1.36, 7.67, 27.78], [2.77, 1.93, 27.6], [2.72, 5.76, 27.75], [1.41, 3.88, 27.53], [3.78, 5.31, 29.83], [0.09, 15.5, 29.33], [0.1, 3.89, 29.4], [4.32, 1.95, 29.39], [0.53, 3.8, 7.12], [3.62, 5.8, 7.1], [3.58, 1.84, 7.13], [0.48, 7.72, 7.14], [1.41, 11.55, 8.33], [2.72, 13.53, 8.34], [2.72, 9.62, 8.36], [1.35, 15.47, 8.36], [4.11, 9.61, 10.25], [0.01, 11.57, 10.25], [5.47, 15.44, 10.27], [4.1, 13.53, 10.28], [1.37, 15.42, 12.18], [2.73, 9.63, 12.2], [2.74, 13.5, 12.2], [1.37, 11.59, 12.22], [4.1, 13.48, 14.11], [0.0, 15.44, 14.13], [0.0, 11.56, 14.13], [4.1, 9.64, 14.15], [1.37, 11.55, 16.05], [2.74, 13.51, 16.07], [2.74, 9.63, 16.07], [1.37, 15.46, 16.09], [4.1, 9.62, 17.99], [0.0, 11.58, 18.01], [5.47, 15.45, 18.01], [4.1, 13.54, 18.03], [1.37, 15.44, 19.93], [2.74, 9.65, 19.95], [2.74, 13.52, 19.95], [1.37, 11.61, 19.97], [4.1, 13.51, 21.87], [0.0, 15.47, 21.89], [0.0, 11.6, 21.89], [4.1, 9.68, 21.91], [1.37, 11.58, 23.81], [2.74, 13.54, 23.83], [2.74, 9.67, 23.83], [1.37, 15.5, 23.85], [4.05, 9.64, 25.82], [0.0, 11.57, 25.81], [5.44, 15.45, 25.69], [4.1, 13.52, 25.82], [1.44, 15.46, 27.47], [2.76, 9.66, 27.89], [2.68, 13.51, 27.72], [1.27, 11.63, 27.87], [3.94, 13.93, 29.67], [0.04, 7.49, 29.81], [5.34, 11.9, 29.86], [4.19, 9.73, 29.92], [0.53, 11.55, 7.12], [3.62, 13.56, 7.1], [3.58, 9.59, 7.13], [0.48, 15.48, 7.14], [0.12, 2.37, 48.67], [4.14, 4.95, 48.67], [0.33, 4.17, 48.9], [3.92, 6.76, 48.9], [3.02, 2.24, 47.33], [1.23, 4.83, 47.34], [3.05, 4.19, 47.3], [1.21, 6.77, 47.3], [0.3, 2.25, 45.68], [3.96, 4.83, 45.68], [0.32, 4.2, 45.7], [3.94, 6.78, 45.7], [3.04, 2.24, 44.1], [1.21, 4.82, 44.1], [3.05, 4.19, 44.1], [1.21, 6.77, 44.1], [0.31, 2.24, 42.5], [3.95, 4.82, 42.5], [0.31, 4.19, 42.5], [3.94, 6.77, 42.5], [3.04, 2.24, 40.91], [1.21, 4.82, 40.9], [3.05, 4.19, 40.9], [1.21, 6.77, 40.91], [0.31, 2.24, 39.31], [3.95, 4.82, 39.31], [0.31, 4.19, 39.31], [3.94, 6.77, 39.31], [3.04, 2.24, 37.71], [1.21, 4.82, 37.71], [3.05, 4.19, 37.71], [1.21, 6.77, 37.71], [0.31, 2.24, 36.14], [3.95, 4.82, 36.13], [0.31, 4.19, 36.12], [3.95, 6.77, 36.12], [3.07, 2.22, 34.52], [1.23, 4.82, 34.56], [3.05, 4.19, 34.51], [1.21, 6.77, 34.54], [0.38, 2.27, 32.98], [3.97, 4.86, 32.96], [0.32, 4.24, 32.96], [3.92, 6.81, 32.95], [3.13, 2.32, 31.34], [1.16, 4.77, 31.32], [3.08, 4.42, 31.26], [1.15, 6.83, 31.3], [0.12, 12.71, 48.67], [4.14, 15.29, 48.67], [0.33, 14.51, 48.9], [3.92, 1.59, 48.9], [3.02, 12.58, 47.33], [1.23, 15.16, 47.34], [3.05, 14.52, 47.3], [1.21, 1.6, 47.3], [0.3, 12.59, 45.68], [3.96, 15.17, 45.68], [0.32, 14.53, 45.7], [3.94, 1.61, 45.7], [3.04, 12.58, 44.1], [1.21, 15.16, 44.1], [3.05, 14.53, 44.1], [1.21, 1.6, 44.1], [0.31, 12.58, 42.5], [3.95, 15.16, 42.5], [0.31, 14.53, 42.5], [3.94, 1.6, 42.5], [3.04, 12.58, 40.91], [1.21, 15.16, 40.9], [3.05, 14.53, 40.9], [1.21, 1.6, 40.91], [0.31, 12.58, 39.31], [3.95, 15.16, 39.31], [0.31, 14.53, 39.31], [3.94, 1.6, 39.31], [3.04, 12.58, 37.71], [1.21, 15.16, 37.71], [3.05, 14.53, 37.71], [1.21, 1.6, 37.71], [0.3, 12.59, 36.12], [3.96, 15.17, 36.11], [0.32, 14.52, 36.09], [3.96, 1.6, 36.12], [3.01, 12.6, 34.54], [1.23, 15.18, 34.51], [3.07, 14.53, 34.45], [1.24, 1.6, 34.59], [0.24, 12.59, 32.93], [4.01, 15.19, 32.86], [0.36, 14.5, 32.87], [4.04, 1.63, 32.95], [2.86, 12.45, 31.44], [1.32, 15.32, 31.34], [3.09, 14.36, 31.23], [1.43, 1.66, 31.59], [0.12, 7.54, 48.67], [4.14, 10.12, 48.67], [0.33, 9.34, 48.9], [3.92, 11.93, 48.9], [3.02, 7.41, 47.33], [1.23, 10.0, 47.34], [3.05, 9.36, 47.3], [1.21, 11.94, 47.3], [0.3, 7.42, 45.68], [3.96, 10.0, 45.68], [0.32, 9.37, 45.7], [3.94, 11.95, 45.7], [3.04, 7.41, 44.1], [1.21, 9.99, 44.1], [3.05, 9.36, 44.1], [1.21, 11.94, 44.1], [0.31, 7.41, 42.5], [3.95, 9.99, 42.5], [0.31, 9.36, 42.5], [3.94, 11.94, 42.5], [3.04, 7.41, 40.91], [1.21, 9.99, 40.9], [3.05, 9.36, 40.9], [1.21, 11.94, 40.91], [0.31, 7.41, 39.31], [3.95, 9.99, 39.31], [0.31, 9.36, 39.31], [3.94, 11.94, 39.31], [3.04, 7.41, 37.71], [1.21, 9.99, 37.71], [3.05, 9.36, 37.71], [1.21, 11.94, 37.71], [0.3, 7.41, 36.14], [3.95, 10.0, 36.13], [0.3, 9.36, 36.11], [3.94, 11.94, 36.1], [3.02, 7.41, 34.56], [1.21, 10.0, 34.54], [3.03, 9.35, 34.53], [1.18, 11.94, 34.49], [0.29, 7.39, 32.98], [3.95, 9.95, 32.97], [0.32, 9.34, 32.94], [3.89, 11.88, 32.92], [3.05, 7.32, 31.32], [1.16, 9.82, 31.29], [3.08, 9.34, 31.27], [1.05, 11.82, 31.24]], "relaxed_positions_A": [[1.41, 3.8, 8.33], [2.72, 5.78, 8.34], [2.72, 1.87, 8.36], [1.35, 7.72, 8.36], [4.11, 1.85, 10.25], [0.01, 3.82, 10.25], [5.47, 7.69, 10.27], [4.1, 5.77, 10.28], [1.37, 7.66, 12.18], [2.73, 1.87, 12.2], [2.74, 5.75, 12.2], [1.37, 3.84, 12.22], [4.1, 5.72, 14.11], [0.0, 7.68, 14.13], [0.0, 3.8, 14.13], [4.1, 1.89, 14.15], [1.37, 3.79, 16.05], [2.74, 5.75, 16.07], [2.74, 1.88, 16.07], [1.37, 7.71, 16.09], [4.1, 1.86, 17.99], [0.0, 3.82, 18.01], [0.0, 7.7, 18.01], [4.1, 5.78, 18.03], [1.37, 7.69, 19.93], [2.74, 1.89, 19.95], [2.74, 5.77, 19.95], [1.37, 3.85, 19.97], [4.1, 5.76, 21.87], [0.0, 7.72, 21.89], [0.0, 3.84, 21.89], [4.1, 1.92, 21.91], [1.37, 3.83, 23.81], [2.74, 5.79, 23.83], [2.74, 1.91, 23.83], [1.37, 7.75, 23.85], [4.1, 1.9, 25.7], [5.44, 3.85, 25.69], [-0.0, 7.75, 25.81], [4.1, 5.82, 25.83], [1.42, 7.69, 27.73], [2.78, 1.95, 27.65], [2.73, 5.75, 27.76], [1.38, 3.89, 27.56], [3.73, 5.34, 29.91], [0.11, 15.47, 29.35], [0.06, 3.93, 29.43], [4.33, 1.94, 29.44], [0.53, 3.8, 7.12], [3.62, 5.8, 7.1], [3.58, 1.84, 7.13], [0.48, 7.72, 7.14], [1.41, 11.55, 8.33], [2.72, 13.53, 8.34], [2.72, 9.62, 8.36], [1.35, 15.47, 8.36], [4.11, 9.61, 10.25], [0.01, 11.57, 10.25], [5.47, 15.44, 10.27], [4.1, 13.53, 10.28], [1.37, 15.42, 12.18], [2.73, 9.63, 12.2], [2.74, 13.5, 12.2], [1.37, 11.59, 12.22], [4.1, 13.48, 14.11], [0.0, 15.44, 14.13], [0.0, 11.56, 14.13], [4.1, 9.64, 14.15], [1.37, 11.55, 16.05], [2.74, 13.51, 16.07], [2.74, 9.63, 16.07], [1.37, 15.46, 16.09], [4.1, 9.62, 17.99], [0.0, 11.58, 18.01], [5.47, 15.45, 18.01], [4.1, 13.54, 18.03], [1.37, 15.44, 19.93], [2.74, 9.65, 19.95], [2.74, 13.52, 19.95], [1.37, 11.61, 19.97], [4.1, 13.51, 21.87], [0.0, 15.47, 21.89], [0.0, 11.6, 21.89], [4.1, 9.68, 21.91], [1.37, 11.58, 23.81], [2.74, 13.54, 23.83], [2.74, 9.67, 23.83], [1.37, 15.5, 23.85], [4.07, 9.66, 25.8], [-0.0, 11.58, 25.78], [5.44, 15.47, 25.7], [4.1, 13.52, 25.81], [1.45, 15.47, 27.48], [2.73, 9.69, 27.84], [2.68, 13.51, 27.73], [1.25, 11.64, 27.83], [3.96, 13.87, 29.68], [0.45, 7.99, 29.88], [5.37, 11.78, 29.86], [4.13, 9.62, 29.85], [0.53, 11.55, 7.12], [3.62, 13.56, 7.1], [3.58, 9.59, 7.13], [0.48, 15.48, 7.14], [0.16, 2.35, 48.71], [4.18, 4.93, 48.71], [0.37, 4.15, 48.94], [3.96, 6.74, 48.94], [3.06, 2.22, 47.38], [1.27, 4.8, 47.38], [3.09, 4.16, 47.34], [1.25, 6.75, 47.34], [0.34, 2.22, 45.72], [4.0, 4.81, 45.72], [0.36, 4.17, 45.74], [3.97, 6.76, 45.74], [3.08, 2.22, 44.14], [1.25, 4.8, 44.14], [3.08, 4.17, 44.14], [1.25, 6.75, 44.14], [0.34, 2.22, 42.55], [3.99, 4.8, 42.54], [0.35, 4.17, 42.54], [3.98, 6.75, 42.55], [3.08, 2.22, 40.95], [1.25, 4.8, 40.95], [3.08, 4.17, 40.95], [1.25, 6.75, 40.95], [0.34, 2.22, 39.35], [3.99, 4.8, 39.35], [0.35, 4.17, 39.35], [3.98, 6.75, 39.35], [3.08, 2.22, 37.75], [1.25, 4.8, 37.75], [3.08, 4.17, 37.75], [1.25, 6.75, 37.75], [0.34, 2.22, 36.17], [3.99, 4.79, 36.15], [0.34, 4.17, 36.17], [3.98, 6.75, 36.17], [3.09, 2.2, 34.55], [1.25, 4.8, 34.58], [3.07, 4.16, 34.56], [1.25, 6.75, 34.58], [0.39, 2.25, 33.0], [3.97, 4.84, 32.99], [0.33, 4.21, 33.0], [3.97, 6.78, 33.02], [3.12, 2.31, 31.37], [1.14, 4.78, 31.33], [3.05, 4.36, 31.32], [1.16, 6.81, 31.33], [0.16, 12.69, 48.71], [4.18, 15.27, 48.71], [0.37, 14.49, 48.94], [3.96, 1.57, 48.94], [3.06, 12.56, 47.38], [1.27, 15.14, 47.38], [3.09, 14.5, 47.34], [1.25, 1.58, 47.34], [0.34, 12.56, 45.72], [4.0, 15.15, 45.72], [0.36, 14.51, 45.74], [3.97, 1.59, 45.74], [3.08, 12.56, 44.14], [1.25, 15.14, 44.14], [3.08, 14.51, 44.14], [1.25, 1.58, 44.14], [0.34, 12.56, 42.55], [3.99, 15.14, 42.54], [0.35, 14.51, 42.54], [3.98, 1.58, 42.55], [3.08, 12.56, 40.95], [1.25, 15.14, 40.95], [3.08, 14.51, 40.95], [1.25, 1.58, 40.95], [0.34, 12.56, 39.35], [3.99, 15.14, 39.35], [0.35, 14.51, 39.35], [3.98, 1.58, 39.35], [3.08, 12.56, 37.75], [1.25, 15.14, 37.75], [3.08, 14.51, 37.75], [1.25, 1.58, 37.75], [0.34, 12.57, 36.15], [3.99, 15.15, 36.13], [0.36, 14.5, 36.14], [3.99, 1.58, 36.17], [3.05, 12.57, 34.57], [1.26, 15.16, 34.53], [3.11, 14.51, 34.49], [1.26, 1.58, 34.63], [0.27, 12.54, 32.94], [4.04, 15.17, 32.87], [0.39, 14.46, 32.91], [4.05, 1.59, 33.0], [2.86, 12.45, 31.51], [1.33, 15.29, 31.36], [3.12, 14.33, 31.24], [1.44, 1.62, 31.62], [0.16, 7.52, 48.71], [4.18, 10.1, 48.71], [0.37, 9.32, 48.94], [3.96, 11.91, 48.94], [3.06, 7.39, 47.38], [1.27, 9.97, 47.38], [3.09, 9.33, 47.34], [1.25, 11.92, 47.34], [0.34, 7.39, 45.72], [4.0, 9.98, 45.72], [0.36, 9.34, 45.74], [3.97, 11.93, 45.74], [3.08, 7.39, 44.14], [1.25, 9.97, 44.14], [3.08, 9.34, 44.14], [1.25, 11.92, 44.14], [0.34, 7.39, 42.55], [3.99, 9.97, 42.54], [0.35, 9.34, 42.54], [3.98, 11.92, 42.55], [3.08, 7.39, 40.95], [1.25, 9.97, 40.95], [3.08, 9.34, 40.95], [1.25, 11.92, 40.95], [0.34, 7.39, 39.35], [3.99, 9.97, 39.35], [0.35, 9.34, 39.35], [3.98, 11.92, 39.35], [3.08, 7.39, 37.75], [1.25, 9.97, 37.75], [3.08, 9.34, 37.75], [1.25, 11.92, 37.75], [0.34, 7.39, 36.17], [4.0, 9.97, 36.17], [0.36, 9.34, 36.16], [3.98, 11.92, 36.14], [3.07, 7.39, 34.59], [1.28, 9.97, 34.58], [3.1, 9.34, 34.57], [1.22, 11.92, 34.52], [0.34, 7.37, 33.0], [4.06, 9.9, 33.0], [0.42, 9.32, 33.0], [3.92, 11.85, 32.96], [3.13, 7.24, 31.32], [1.33, 9.75, 31.32], [3.24, 9.28, 31.35], [1.09, 11.75, 31.26]], "largest_force_eV_per_A": 0.047}, "notes_on_the_results": {"warnings": ["Alone, the slab of Si₃Ge has states deep in its gap, as a face that isn't fully reconstructed does. Its bare levels, the dipole and the work may therefore be far from a real surface's, and so may the line-up where the crystals hardly bond."]}, "run_times": ["structure search with the learned potential PET-MAD and D3 (248 atoms): 476 s on 16 vCPUs (AMD EPYC).", "r²SCAN+rVV10 potentials and edges of a bulk crystal in our DFT code, 2 runs (4 atoms): 4 to 6 s each on 16 vCPUs (AMD EPYC, Intel Xeon).", "HSE06 band edges of a bulk crystal in our DFT code, 2 runs (4 atoms): 7 to 9 s each on 16 vCPUs (AMD EPYC, Intel Xeon).", "r²SCAN+rVV10 relaxation of a slab in our DFT code, 3 runs (104 to 248 atoms): 192 to 2,134 s each on 16 vCPUs (AMD EPYC).", "r²SCAN+rVV10 single point of a slab in our DFT code, 3 runs (104 to 248 atoms): 34 to 292 s each on 16 vCPUs (AMD EPYC)."]}